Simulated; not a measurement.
{"material": "amorphous Si₉₃Ti₇ oxynitride with 40% N", "family": "silicate, aluminate and oxynitride glasses", "design": {"Al": 0, "Mg": 0, "Sr": 0, "La": 0, "Y": 0, "Sc": 0, "Ta": 0, "Ti": 7, "nitrogen": 40}, "nominal_atomic_percent": {"Si": 34.88, "Ti": 2.62, "O": 37.5, "N": 25.0}, "method": "One small cell of this glass, which a learned potential quenched from the melt. r²SCAN in the DFT code relaxed the atoms without spin, in a cell whose volume the potential had set, and HSE06 was run on the result. A gap lies between a cell's highest filled and lowest empty levels at Γ, so tail and defect states count. The formation energy is from the elements' crystals and O₂ and N₂ molecules, with no correction. The quench is many orders of magnitude faster than any real melt's, and the glass has no hydrogen or pores, so a deposited film may be denser or lighter. This composition may crystallise, unmix or lose nitrogen when it is really melted.", "check_against_measurements": "None of these values has been checked against measurements.", "atoms_in_the_cell": {"N": 20, "O": 30, "Si": 28, "Ti": 2}, "shows_crystalline_order": false, "formation_energy_ev_per_atom": -2.046, "r2scan_gap_ev": 1.971, "hse06_gap_ev": 3.182, "relaxation": {"converged": true, "steps": 9, "energy_change_ev": -0.157, "largest_force_left_ev_per_angstrom": 0.032}, "structure_from_the_learned_potential": {"cubic_cell_side_angstrom": 10.051, "positions_angstrom": {"N": [[7.686, 1.289, 2.434], [4.76, 4.643, 6.389], [6.027, 9.595, 3.435], [6.701, 0.195, 0.5], [5.239, 7.946, 0.208], [2.024, 3.956, 5.843], [5.993, 2.466, 5.14], [3.684, 6.004, 0.518], [1.592, 7.474, 5.84], [5.497, 4.69, 9.043], [2.456, 8.712, 3.854], [2.685, 0.736, 1.515], [2.066, 3.082, 3.024], [8.882, 2.062, 9.706], [7.01, 7.228, 4.75], [8.451, 4.77, 9.706], [10.007, 6.939, 0.726], [8.858, 8.034, 6.613], [4.254, 2.053, 7.144], [5.415, 6.954, 2.943]], "O": [[0.376, 1.052, 3.401], [4.653, 2.073, 2.711], [6.908, 6.053, 7.196], [0.776, 4.365, 9.871], [6.641, 4.69, 4.125], [8.383, 6.028, 2.814], [9.516, 5.651, 5.996], [2.915, 9.797, 6.583], [4.802, 9.961, 8.544], [2.675, 8.489, 9.563], [9.644, 3.146, 7.186], [8.105, 8.45, 2.017], [6.666, 0.192, 6.393], [0.464, 6.422, 8.228], [4.305, 6.86, 7.965], [3.005, 4.21, 8.401], [1.85, 5.766, 3.725], [7.131, 8.759, 8.413], [4.502, 8.138, 5.371], [7.088, 2.384, 7.671], [9.616, 3.211, 1.905], [6.343, 5.517, 1.284], [6.653, 3.034, 0.655], [4.099, 4.324, 3.975], [8.998, 0.561, 7.456], [0.175, 7.837, 3.266], [9.852, 3.433, 4.508], [3.612, 3.255, 0.697], [2.319, 0.854, 8.861], [0.737, 9.492, 0.885]], "Si": [[0.24, 7.051, 6.78], [2.502, 4.308, 4.148], [0.406, 2.667, 3.179], [7.923, 9.428, 7.165], [6.89, 6.103, 3.412], [5.395, 4.05, 4.919], [1.474, 7.302, 4.093], [3.809, 7.351, 9.466], [7.53, 1.68, 0.741], [5.978, 1.72, 6.649], [6.819, 4.528, 0.051], [9.931, 5.793, 9.651], [7.151, 9.709, 2.11], [3.885, 4.477, 9.755], [5.967, 9.234, 9.437], [3.432, 3.646, 6.941], [3.541, 0.645, 7.794], [0.254, 3.997, 5.963], [5.126, 6.641, 1.325], [5.384, 5.629, 7.621], [3.229, 2.297, 1.954], [7.844, 6.764, 6.101], [9.523, 3.522, 0.312], [5.622, 8.122, 4.185], [2.115, 9.932, 0.116], [2.937, 8.606, 5.516], [8.679, 2.073, 7.992], [9.201, 7.236, 2.076]], "Ti": [[6.109, 1.466, 3.53], [1.387, 9.806, 2.62]]}}, "structure_relaxed_by_dft": {"cubic_cell_side_angstrom": 10.051, "positions_angstrom": {"N": [[7.716, 1.271, 2.443], [4.77, 4.624, 6.397], [6.034, 9.564, 3.406], [6.685, 0.222, 0.509], [5.242, 7.95, 0.204], [2.016, 3.964, 5.851], [5.989, 2.451, 5.145], [3.675, 6.022, 0.485], [1.582, 7.478, 5.847], [5.512, 4.684, 9.06], [2.419, 8.718, 3.841], [2.678, 0.761, 1.512], [2.078, 3.108, 3.018], [8.901, 2.068, 9.707], [6.998, 7.175, 4.733], [8.458, 4.814, 9.757], [0.09, 6.859, 0.828], [8.828, 8.031, 6.611], [4.243, 2.042, 7.15], [5.369, 6.938, 2.949]], "O": [[0.393, 1.089, 3.377], [4.677, 2.049, 2.735], [6.916, 6.047, 7.195], [0.774, 4.352, 9.83], [6.645, 4.65, 4.104], [8.343, 6.004, 2.756], [9.473, 5.681, 5.996], [2.905, 9.802, 6.578], [4.8, 9.955, 8.533], [2.696, 8.517, 9.529], [9.613, 3.15, 7.163], [8.109, 8.424, 1.939], [6.663, 0.186, 6.379], [0.445, 6.446, 8.239], [4.307, 6.841, 7.954], [3.013, 4.214, 8.404], [1.849, 5.781, 3.736], [7.133, 8.77, 8.424], [4.496, 8.163, 5.365], [7.076, 2.351, 7.699], [9.63, 3.242, 1.885], [6.3, 5.499, 1.322], [6.684, 3.052, 0.707], [4.103, 4.337, 3.984], [8.994, 0.556, 7.469], [0.09, 7.808, 3.349], [9.856, 3.467, 4.487], [3.664, 3.252, 0.713], [2.303, 0.87, 8.852], [0.752, 9.501, 0.876]], "Si": [[0.232, 7.076, 6.79], [2.506, 4.334, 4.141], [0.409, 2.702, 3.154], [7.918, 9.426, 7.175], [6.85, 6.072, 3.359], [5.401, 4.035, 4.916], [1.442, 7.314, 4.094], [3.825, 7.368, 9.446], [7.544, 1.689, 0.762], [5.974, 1.717, 6.654], [6.831, 4.544, 0.082], [9.963, 5.81, 9.681], [7.175, 9.695, 2.095], [3.893, 4.482, 9.764], [5.968, 9.252, 9.45], [3.437, 3.645, 6.949], [3.534, 0.629, 7.8], [0.248, 3.988, 5.952], [5.104, 6.646, 1.317], [5.398, 5.61, 7.633], [3.264, 2.305, 1.974], [7.856, 6.728, 6.075], [9.517, 3.545, 0.293], [5.622, 8.102, 4.182], [2.121, 9.949, 0.11], [2.924, 8.618, 5.494], [8.67, 2.067, 7.999], [9.212, 7.213, 2.086]], "Ti": [[6.132, 1.416, 3.546], [1.369, 9.841, 2.596]]}}, "run_times": ["a learned potential's quench at 7 K/ps in LAMMPS, 4 melts to a run, 4 runs (400 atoms): 7,443 to 7,630 s each on 4 vCPUs (AMD EPYC).", "a learned potential's quench of 6 small cells in LAMMPS (80 atoms): 366 s on 4 vCPUs (AMD EPYC).", "r²SCAN relaxation, 6 runs (80 atoms): 34 to 71 s each on 16 vCPUs (Intel Xeon).", "r²SCAN single point, 6 runs (80 atoms): 6 to 10 s each on 16 vCPUs (Intel Xeon).", "HSE06 single point, 6 runs (80 atoms): 18 to 31 s each on 16 vCPUs (Intel Xeon)."]}